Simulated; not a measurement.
{"formula": "Ge2OF5", "space_group": "C2/m", "property": "band gap", "method": {"name": "HSE06, without phonons or spin–orbit coupling, but for the values that name the coupling", "program": "dft"}, "notes": ["HSE06's band edges were sought on its k-mesh, at points where the ground state's bands lie at or near their edges, and where its own levels pointed to a narrower gap. So a place that symmetry doesn't fix is usually taken from those bands, and is only rough.", "Coordinates of k are in the reciprocal axes of the conventional cell."], "values": {"band_gap_eV": 5.18, "gap_type": "indirect", "valence_top_at": "near k = (0.04, 0.57, −0.49)", "conduction_bottom_at": "zone-boundary point k = (0, 0, 0.5)", "least_direct_gap_eV": 5.76, "least_direct_gap_at": "zone-boundary point k = (0, 0, 0.5)", "band_gap_with_spin_orbit_eV": 5.17}, "structure": {"cell": {"a": 8.509, "b": 6.208, "c": 7.698, "beta": 116.32}, "sites": [["Ge", "2a", 0, 0, 0], ["Ge", "2c", 0, 0, 0.5], ["Ge", "4i", 0.4726, 0, 0.1728], ["O", "4g", 0, 0.3064, 0], ["F", "4i", 0.1076, 0, 0.2548], ["F", "4i", 0.2173, 0, 0.9933], ["F", "4i", 0.3032, 0, 0.6531], ["F", "8j", 0.0838, 0.2977, 0.7024]], "relaxed_in": "r²SCAN", "starting_structure": "a guess, made by putting other elements into another crystal's structure, and relaxing or resizing it with learned potentials"}, "ground_state": {"method": "r²SCAN", "program": "dft", "energy_above_hull_meV_per_atom": 0, "band_gap_eV": 4.25, "magnetic_order": "none"}, "notes_on_the_results": {"notes": ["The gap with spin–orbit coupling is HSE06's, less the 0.01 eV that the coupling takes from the gap in r²SCAN on this structure."], "on_the_method": {"known_error": "In our tests on crystals other than halides to which it gave 4 to 6 eV, HSE06 missed 14 measured band gaps by 0.4 eV on average, nearly always too narrow, and 28 edges of absorption by as much, either way."}}, "run_times": {"this_property": ["HSE06 single point with band energies (16 atoms, 45 k-points, bands at 6 k-points): 25 s on 16 vCPUs (AMD EPYC).", "r²SCAN+SOC single point with band energies (16 atoms, 63 k-points, with a search for the band edges over many further k-points): 10 s on 16 vCPUs (AMD EPYC).", "Together these used 9.3 vCPU-minutes.", "Of these, the runs added for a study of the band edges with spin–orbit coupling (methods run: r²SCAN+SOC) used 2.7 vCPU-minutes.", "A calculation may also rest on runs that weren't added for it."]}}